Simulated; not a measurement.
{"series": "OH replaced by Br, on a rearranged form of amorphous InGaZnO₄ with OH", "what_changes": "the coverage", "about": "These values are gathered from the members' own records, and the series may have further members that aren't given here. A pair of members is compared in the methods that have both. The methods disagree on it if two put it in opposite orders, each by more than any stated margin, and it's otherwise too close to tell if one is within that margin. Signs are counted likewise. A percentage is null where the mean size is within the margin. Agreement between methods doesn't show that they're right.", "quantities": [{"quantity": "the mean energy of OH(surface) + HBr(g) → Br(surface) + H₂O(g), in eV", "methods_and_checks": ["r²SCAN+rVV10, on the lowest structures that a search on learned potentials and DFT's relaxations found. A mean or a change counts from the starting surface. RPBE, rev-vdW-DF2 and HSE06 are single points on the r²SCAN+rVV10 structures and lattice, and of those only rev-vdW-DF2 has dispersion. The cell keeps the untreated lattice, so a modified layer can be strained. Energies have no zero-point, thermal or spin–orbit terms, and none is a barrier. These values haven't been checked against measurements. The starting surface is a rearranged form, which a search with nothing added found below the surface as it was first made."], "members": [{"member": "0.9 per nm²", "note": "The added atoms lie on the surface, and break none of its back bonds.", "r²SCAN+rVV10": -1.08, "RPBE": -1.1, "rev-vdW-DF2": -1.11, "HSE06": -1.12}, {"member": "1.7 per nm²", "note": "The added atoms lie on the surface, and break none of its back bonds.", "r²SCAN+rVV10": -0.95, "RPBE": -0.86, "rev-vdW-DF2": -0.93, "HSE06": -0.94}, {"member": "3.4 per nm²", "note": "Back bonds broken in the cell, besides those of the atoms that were exchanged: 4. Added atoms that lie beneath a neighbour: 0. New bonds among the surface's own atoms: 2 Ga–O, 2 In–O and 1 Zn–O. These changes count from the rearranged start. Of the back bonds of the surface as it was first made it breaks fewer (none), so some may only undo that rearrangement. A structure with no broken back bond, and no added atom beneath a neighbour, is within 0.01 eV for each added atom, which is too near to rank.", "r²SCAN+rVV10": -0.82, "RPBE": -0.75, "rev-vdW-DF2": -0.76, "HSE06": -0.83}, {"member": "5.2 per nm²", "note": "Back bonds broken in the cell, besides those of the atoms that were exchanged: 6. Added atoms that lie beneath a neighbour: 0. New bonds among the surface's own atoms: 3 Ga–O, 2 In–O and 1 Zn–O. These changes count from the rearranged start. Of the back bonds of the surface as it was first made it breaks fewer (1), so some may only undo that rearrangement.", "r²SCAN+rVV10": -0.66, "RPBE": -0.53, "rev-vdW-DF2": -0.61, "HSE06": -0.63}, {"member": "6.9 per nm²", "note": "Back bonds broken in the cell, besides those of the atoms that were exchanged: 5. Added atoms that lie beneath a neighbour: 0. Atoms other than H, N, O, S and halogens that lie over 1.2 Å from the starting places that they best match: 1 Ga (up to 1.4 Å) and 1 Zn (up to 1.4 Å). New bonds among the surface's own atoms: 4 Ga–O, 3 In–O and 1 Zn–O. These changes count from the rearranged start. Of the back bonds of the surface as it was first made it breaks fewer (2), so some may only undo that rearrangement. New bonds to the starting surface's terminal groups aren't counted, though those can take part.", "r²SCAN+rVV10": -0.55, "RPBE": -0.4, "rev-vdW-DF2": -0.51, "HSE06": -0.49}], "agreement": {"margin": 0.03, "all methods": {"on_each_member's_sign": {"agree": 5, "disagree": 0}, "on_each_pair's_order": {"agree": 10, "disagree": 0}}, "RPBE against r²SCAN+rVV10": {"on_each_member's_sign": {"agree": 5, "disagree": 0}, "on_each_pair's_order": {"agree": 10, "disagree": 0}, "mean_difference": 0.084, "mean_absolute_difference_as_percent_of_the_mean_size": 11.3, "mean_absolute_difference_in_changes_between_members_as_percent_of_their_mean_size": 29.6}, "rev-vdW-DF2 against r²SCAN+rVV10": {"on_each_member's_sign": {"agree": 5, "disagree": 0}, "on_each_pair's_order": {"agree": 10, "disagree": 0}, "mean_difference": 0.028, "mean_absolute_difference_as_percent_of_the_mean_size": 4.9, "mean_absolute_difference_in_changes_between_members_as_percent_of_their_mean_size": 15.6}, "HSE06 against r²SCAN+rVV10": {"on_each_member's_sign": {"agree": 5, "disagree": 0}, "on_each_pair's_order": {"agree": 10, "disagree": 0}, "mean_difference": 0.01, "mean_absolute_difference_as_percent_of_the_mean_size": 3.7, "mean_absolute_difference_in_changes_between_members_as_percent_of_their_mean_size": 17.8}}}, {"quantity": "the rise of the vacuum level over the slab's inside, in eV", "methods_and_checks": [{"for": ["0.9 per nm²", "1.7 per nm²"], "about": "r²SCAN+rVV10, on the lowest structures that a search on learned potentials and DFT's relaxations found. A mean or a change counts from the starting surface. RPBE, rev-vdW-DF2 and HSE06 are single points on the r²SCAN+rVV10 structures and lattice, and of those only rev-vdW-DF2 has dispersion. The cell keeps the untreated lattice, so a modified layer can be strained. Energies have no zero-point, thermal or spin–orbit terms, and none is a barrier. These values haven't been checked against measurements. The starting surface is a rearranged form, which a search with nothing added found below the surface as it was first made."}, {"for": ["3.4 per nm²", "5.2 per nm²", "6.9 per nm²"], "about": "r²SCAN+rVV10, on the lowest structures that a search on learned potentials and DFT's relaxations found. A mean or a change counts from the starting surface. RPBE, rev-vdW-DF2 and HSE06 are single points on the r²SCAN+rVV10 structures and lattice, and of those only rev-vdW-DF2 has dispersion. The cell keeps the untreated lattice, so a modified layer can be strained. Energies have no zero-point, thermal or spin–orbit terms, and none is a barrier. These values haven't been checked against measurements. The starting surface is a rearranged form, which a search with nothing added found below the surface as it was first made. A rebuilt layer's shift of levels depends on the structure that its search ended in, which all the methods share. In 76 such layers a second search moved it by a mean 22% (0.24 eV) in r²SCAN+rVV10, and by up to 2 eV, with a change of sign. It moved 78 plain overlayers' shifts by a mean 4%, and seven of those by 0.05 to 0.5 eV."}], "members": [{"member": "0.9 per nm²", "r²SCAN+rVV10": 0.52, "RPBE": 0.5, "rev-vdW-DF2": 0.48, "HSE06": 0.52}, {"member": "1.7 per nm²", "r²SCAN+rVV10": 0.64, "RPBE": 0.62, "rev-vdW-DF2": 0.6, "HSE06": 0.65}, {"member": "3.4 per nm²", "r²SCAN+rVV10": 0.71, "RPBE": 0.71, "rev-vdW-DF2": 0.66, "HSE06": 0.71}, {"member": "5.2 per nm²", "r²SCAN+rVV10": 0.98, "RPBE": 0.96, "rev-vdW-DF2": 0.92, "HSE06": 0.98}, {"member": "6.9 per nm²", "r²SCAN+rVV10": 1.27, "RPBE": 1.23, "rev-vdW-DF2": 1.16, "HSE06": 1.27}], "agreement": {"margin": 0.03, "all methods": {"on_each_member's_sign": {"agree": 5, "disagree": 0}, "on_each_pair's_order": {"agree": 10, "disagree": 0}}, "RPBE against r²SCAN+rVV10": {"on_each_member's_sign": {"agree": 5, "disagree": 0}, "on_each_pair's_order": {"agree": 10, "disagree": 0}, "mean_difference": -0.02, "mean_absolute_difference_as_percent_of_the_mean_size": 2.4, "mean_absolute_difference_in_changes_between_members_as_percent_of_their_mean_size": 4.3}, "rev-vdW-DF2 against r²SCAN+rVV10": {"on_each_member's_sign": {"agree": 5, "disagree": 0}, "on_each_pair's_order": {"agree": 10, "disagree": 0}, "mean_difference": -0.06, "mean_absolute_difference_as_percent_of_the_mean_size": 7.3, "mean_absolute_difference_in_changes_between_members_as_percent_of_their_mean_size": 8.7}, "HSE06 against r²SCAN+rVV10": {"on_each_member's_sign": {"agree": 5, "disagree": 0}, "on_each_pair's_order": {"agree": 10, "disagree": 0}, "mean_difference": 0.002, "mean_absolute_difference_as_percent_of_the_mean_size": 0.2, "mean_absolute_difference_in_changes_between_members_as_percent_of_their_mean_size": 1.1}}}, {"quantity": "the mean energy of OH(surface) + HBr(g) → Br(surface) + H₂O(g), with the RPA, in eV", "methods_and_checks": ["r²SCAN+rVV10, as for the other mean energy. The RPA is exact exchange and the random-phase approximation's correlation on PBEsol's orbitals, in the DFT code, as single points without spin on the r²SCAN+rVV10 structures, and rSE adds renormalised single excitations. The slabs have one shifted k-point, or 2×2 where that needed a large correction, and 10 Å or more of vacuum, and the response a cutoff of 200 eV, with the DFT code's own corrections for the mesh and that cutoff. A 2×2 mesh moved three such energies by at most 2%, and six with large corrections by 1 to 22% (about 0.02 eV at most). 400 eV moved three on Si(100) by about 1%. These values haven't been checked against measurements."], "members": [{"member": "0.9 per nm²", "r²SCAN+rVV10": -1.08, "RPA": -1.04, "RPA+rSE": -0.93}, {"member": "1.7 per nm²", "r²SCAN+rVV10": -0.95, "RPA": -0.91, "RPA+rSE": -0.83}, {"member": "3.4 per nm²", "r²SCAN+rVV10": -0.82, "RPA": -0.78, "RPA+rSE": -0.68}, {"member": "5.2 per nm²", "r²SCAN+rVV10": -0.66, "RPA": -0.61, "RPA+rSE": -0.54}, {"member": "6.9 per nm²", "r²SCAN+rVV10": -0.55, "RPA": -0.5, "RPA+rSE": -0.44}], "agreement": {"margin": 0.03, "all methods": {"on_each_member's_sign": {"agree": 5, "disagree": 0}, "on_each_pair's_order": {"agree": 10, "disagree": 0}}, "RPA against r²SCAN+rVV10": {"on_each_member's_sign": {"agree": 5, "disagree": 0}, "on_each_pair's_order": {"agree": 10, "disagree": 0}, "mean_difference": 0.044, "mean_absolute_difference_as_percent_of_the_mean_size": 5.4, "mean_absolute_difference_in_changes_between_members_as_percent_of_their_mean_size": 2.2}, "RPA+rSE against r²SCAN+rVV10": {"on_each_member's_sign": {"agree": 5, "disagree": 0}, "on_each_pair's_order": {"agree": 10, "disagree": 0}, "mean_difference": 0.128, "mean_absolute_difference_as_percent_of_the_mean_size": 15.8, "mean_absolute_difference_in_changes_between_members_as_percent_of_their_mean_size": 7.4}}}, {"quantity": "the energy to take off ZnBr₂(g), in eV", "methods_and_checks": ["r²SCAN+rVV10. Each value is one local removal from the lowest structure that a search found, with ligands from within 5 Å. What stays behind was only relaxed, so a value is an upper bound, and can jump by several eV between members with the atom that was within reach and how well its hole heals. All the methods share those structures, so their agreement doesn't make such a jump a trend in etching. None has been checked against a measurement. RPBE, rev-vdW-DF2 and HSE06 are single points on the r²SCAN+rVV10 structures and lattice, and of those only rev-vdW-DF2 has dispersion. The cell keeps the untreated lattice, so a modified layer can be strained. Energies have no zero-point, thermal or spin–orbit terms, and none is a barrier."], "members": [{"member": "1.7 per nm²", "note": "Bonds cut: 4 Zn–O, 1 In–Br and 1 Ga–Br. It had none of its 2 ligands, and took 2 from other atoms. With the rest in its lowest known form it would be 3.54 eV in r²SCAN+rVV10.", "r²SCAN+rVV10": 4.68, "RPBE": 2.68, "rev-vdW-DF2": 4.05, "HSE06": 3.74}, {"member": "3.4 per nm²", "note": "Bonds cut: 3 Zn–O, 1 Zn–Br and 1 In–Br. It had 1 of its 2 ligands, and took 1 from other atoms.", "r²SCAN+rVV10": 4.11, "RPBE": 2.31, "rev-vdW-DF2": 3.48, "HSE06": 3.22}, {"member": "5.2 per nm²", "note": "Bonds cut: 3 Zn–O, 2 Zn–Br and 1 In–Br. It had 2 of its 2 ligands already.", "r²SCAN+rVV10": 3.5, "RPBE": 0.54, "rev-vdW-DF2": 2.69, "HSE06": 1.99}, {"member": "6.9 per nm²", "note": "Bonds cut: 2 Zn–O, 1 Ga–Br and 1 In–Br. It had 2 of its 2 ligands already.", "r²SCAN+rVV10": 2.74, "RPBE": 0.42, "rev-vdW-DF2": 2.15, "HSE06": 1.54}], "agreement": {"margin": 0.03, "all methods": {"on_each_member's_sign": {"agree": 4, "disagree": 0}, "on_each_pair's_order": {"agree": 6, "disagree": 0}}, "RPBE against r²SCAN+rVV10": {"on_each_member's_sign": {"agree": 4, "disagree": 0}, "on_each_pair's_order": {"agree": 6, "disagree": 0}, "mean_difference": -2.27, "mean_absolute_difference_as_percent_of_the_mean_size": 60.4, "mean_absolute_difference_in_changes_between_members_as_percent_of_their_mean_size": 59.1}, "rev-vdW-DF2 against r²SCAN+rVV10": {"on_each_member's_sign": {"agree": 4, "disagree": 0}, "on_each_pair's_order": {"agree": 6, "disagree": 0}, "mean_difference": -0.665, "mean_absolute_difference_as_percent_of_the_mean_size": 17.7, "mean_absolute_difference_in_changes_between_members_as_percent_of_their_mean_size": 10.3}, "HSE06 against r²SCAN+rVV10": {"on_each_member's_sign": {"agree": 4, "disagree": 0}, "on_each_pair's_order": {"agree": 6, "disagree": 0}, "mean_difference": -1.14, "mean_absolute_difference_as_percent_of_the_mean_size": 30.2, "mean_absolute_difference_in_changes_between_members_as_percent_of_their_mean_size": 33.0}}}, {"quantity": "the energy to take off GaBr₃(g), in eV", "methods_and_checks": ["r²SCAN+rVV10. Each value is one local removal from the lowest structure that a search found, with ligands from within 5 Å. What stays behind was only relaxed, so a value is an upper bound, and can jump by several eV between members with the atom that was within reach and how well its hole heals. All the methods share those structures, so their agreement doesn't make such a jump a trend in etching. None has been checked against a measurement. RPBE, rev-vdW-DF2 and HSE06 are single points on the r²SCAN+rVV10 structures and lattice, and of those only rev-vdW-DF2 has dispersion. The cell keeps the untreated lattice, so a modified layer can be strained. Energies have no zero-point, thermal or spin–orbit terms, and none is a barrier."], "members": [{"member": "3.4 per nm²", "note": "Bonds cut: 3 Ga–O, 2 Zn–Br and 1 Ga–Br. It had 1 of its 3 ligands, and took 2 from other atoms.", "r²SCAN+rVV10": 5.48, "RPBE": 3.64, "rev-vdW-DF2": 4.86, "HSE06": 4.71}, {"member": "5.2 per nm²", "note": "Bonds cut: 3 Ga–O, 1 In–Br and 2 Ga–Br. It had 1 of its 3 ligands, and took 2 from other atoms.", "r²SCAN+rVV10": 4.87, "RPBE": 2.33, "rev-vdW-DF2": 4.05, "HSE06": 3.75}, {"member": "6.9 per nm²", "note": "Bonds cut: 3 Ga–O, 1 Zn–Br and 2 Ga–Br. It had 1 of its 3 ligands, and took 2 from other atoms.", "r²SCAN+rVV10": 3.86, "RPBE": 0.55, "rev-vdW-DF2": 2.96, "HSE06": 2.25}], "agreement": {"margin": 0.03, "all methods": {"on_each_member's_sign": {"agree": 3, "disagree": 0}, "on_each_pair's_order": {"agree": 3, "disagree": 0}}, "RPBE against r²SCAN+rVV10": {"on_each_member's_sign": {"agree": 3, "disagree": 0}, "on_each_pair's_order": {"agree": 3, "disagree": 0}, "mean_difference": -2.56, "mean_absolute_difference_as_percent_of_the_mean_size": 54.1, "mean_absolute_difference_in_changes_between_members_as_percent_of_their_mean_size": 90.7}, "rev-vdW-DF2 against r²SCAN+rVV10": {"on_each_member's_sign": {"agree": 3, "disagree": 0}, "on_each_pair's_order": {"agree": 3, "disagree": 0}, "mean_difference": -0.78, "mean_absolute_difference_as_percent_of_the_mean_size": 16.5, "mean_absolute_difference_in_changes_between_members_as_percent_of_their_mean_size": 17.3}, "HSE06 against r²SCAN+rVV10": {"on_each_member's_sign": {"agree": 3, "disagree": 0}, "on_each_pair's_order": {"agree": 3, "disagree": 0}, "mean_difference": -1.17, "mean_absolute_difference_as_percent_of_the_mean_size": 24.6, "mean_absolute_difference_in_changes_between_members_as_percent_of_their_mean_size": 51.9}}}]}